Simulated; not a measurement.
{"series": "O replaced by 2 X (0.8 per nm², or 1/3 for each (1×1) cell of the unreconstructed face), on bare monoclinic HfO₂(-111)", "what_changes": "the halogen X", "about": "These values are gathered from the members' own records, and the series may have further members that aren't given here. A pair of members is compared in the methods that have both. The methods disagree on it if two put it in opposite orders, each by more than any stated margin, and it's otherwise too close to tell if one is within that margin. Signs are counted likewise. A percentage is null where the mean size is within the margin. Agreement between methods doesn't show that they're right.", "quantities": [{"quantity": "the mean energy of O(surface) + 2 HX(g) → 2 X(surface) + H₂O(g), in eV", "methods_and_checks": ["r²SCAN+rVV10, on the lowest structures that a search on learned potentials and DFT's relaxations found. A mean or a change counts from the starting surface. RPBE, rev-vdW-DF2 and HSE06 are single points on the r²SCAN+rVV10 structures and lattice, and of those only rev-vdW-DF2 has dispersion. The cell keeps the untreated lattice, so a modified layer can be strained. Energies have no zero-point, thermal or spin–orbit terms, and none is a barrier. These values haven't been checked against measurements."], "members": [{"member": "F", "note": "The added atoms lie on the surface, and break none of its back bonds.", "r²SCAN+rVV10": -2.7, "RPBE": -1.92, "rev-vdW-DF2": -2.37, "HSE06": -2.33}, {"member": "Cl", "note": "The added atoms lie on the surface, and break none of its back bonds.", "r²SCAN+rVV10": -2.42, "RPBE": -1.34, "rev-vdW-DF2": -2.08, "HSE06": -2.03}, {"member": "Br", "note": "The added atoms lie on the surface, and break none of its back bonds.", "r²SCAN+rVV10": -2.49, "RPBE": -1.32, "rev-vdW-DF2": -2.11, "HSE06": -2.06}], "agreement": {"margin": 0.03, "all methods": {"on_each_member's_sign": {"agree": 3, "disagree": 0}, "on_each_pair's_order": {"agree": 2, "disagree": 0, "too_close_to_tell": 1}}, "RPBE against r²SCAN+rVV10": {"on_each_member's_sign": {"agree": 3, "disagree": 0}, "on_each_pair's_order": {"agree": 2, "disagree": 0, "too_close_to_tell": 1}, "mean_difference": 1.01, "mean_absolute_difference_as_percent_of_the_mean_size": 39.8, "mean_absolute_difference_in_changes_between_members_as_percent_of_their_mean_size": 139.3}, "rev-vdW-DF2 against r²SCAN+rVV10": {"on_each_member's_sign": {"agree": 3, "disagree": 0}, "on_each_pair's_order": {"agree": 2, "disagree": 0, "too_close_to_tell": 1}, "mean_difference": 0.35, "mean_absolute_difference_as_percent_of_the_mean_size": 13.8, "mean_absolute_difference_in_changes_between_members_as_percent_of_their_mean_size": 17.9}, "HSE06 against r²SCAN+rVV10": {"on_each_member's_sign": {"agree": 3, "disagree": 0}, "on_each_pair's_order": {"agree": 2, "disagree": 0, "too_close_to_tell": 1}, "mean_difference": 0.397, "mean_absolute_difference_as_percent_of_the_mean_size": 15.6, "mean_absolute_difference_in_changes_between_members_as_percent_of_their_mean_size": 21.4}}}, {"quantity": "the rise of the vacuum level over the slab's inside, in eV", "methods_and_checks": ["r²SCAN+rVV10, on the lowest structures that a search on learned potentials and DFT's relaxations found. A mean or a change counts from the starting surface. RPBE, rev-vdW-DF2 and HSE06 are single points on the r²SCAN+rVV10 structures and lattice, and of those only rev-vdW-DF2 has dispersion. The cell keeps the untreated lattice, so a modified layer can be strained. Energies have no zero-point, thermal or spin–orbit terms, and none is a barrier. These values haven't been checked against measurements."], "members": [{"member": "F", "r²SCAN+rVV10": 0.05, "RPBE": 0.06, "rev-vdW-DF2": 0.05, "HSE06": 0.05}, {"member": "Cl", "r²SCAN+rVV10": 0.33, "RPBE": 0.35, "rev-vdW-DF2": 0.31, "HSE06": 0.34}, {"member": "Br", "r²SCAN+rVV10": 0.41, "RPBE": 0.41, "rev-vdW-DF2": 0.37, "HSE06": 0.41}], "agreement": {"margin": 0.03, "all methods": {"on_each_member's_sign": {"agree": 3, "disagree": 0}, "on_each_pair's_order": {"agree": 3, "disagree": 0}}, "RPBE against r²SCAN+rVV10": {"on_each_member's_sign": {"agree": 3, "disagree": 0}, "on_each_pair's_order": {"agree": 3, "disagree": 0}, "mean_difference": 0.01, "mean_absolute_difference_as_percent_of_the_mean_size": 3.8, "mean_absolute_difference_in_changes_between_members_as_percent_of_their_mean_size": 5.6}, "rev-vdW-DF2 against r²SCAN+rVV10": {"on_each_member's_sign": {"agree": 3, "disagree": 0}, "on_each_pair's_order": {"agree": 3, "disagree": 0}, "mean_difference": -0.02, "mean_absolute_difference_as_percent_of_the_mean_size": 7.6, "mean_absolute_difference_in_changes_between_members_as_percent_of_their_mean_size": 11.1}, "HSE06 against r²SCAN+rVV10": {"on_each_member's_sign": {"agree": 3, "disagree": 0}, "on_each_pair's_order": {"agree": 3, "disagree": 0}, "mean_difference": 0.00333, "mean_absolute_difference_as_percent_of_the_mean_size": 1.3, "mean_absolute_difference_in_changes_between_members_as_percent_of_their_mean_size": 2.8}}}]}